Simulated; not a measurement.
{"material": "P6₃/mmc BaAgP(0001) on Pmn2₁ Cu₂HgSiSe₄(010)", "family": "junctions of semiconductors and insulators", "design": {"substrate": "Cu2HgSiSe4", "film": "BaAgP", "fit": 1}, "method": "One abrupt interface between two stoichiometric slabs in vacuum, at 0 K, with the film strained to the substrate. Indices are on the axes of each space group's standard setting. Each crystal was relaxed beforehand in r²SCAN+rVV10 in VASP. The learned potential PET-MAD ranked its faces and endings, and with D3 chose the arrangement, and but for magnetic metals and some other magnets set the film's thinning and inner displacements and each slab's far face, which DFT holds as they are. r²SCAN+rVV10 in our DFT code (PAW, 480 eV, dipole correction) relaxed up to 6 Å on each side of the interface, and the same atoms of each slab alone, for up to three pairs of endings. The values are those of the pair with the highest work of separation less the cost of its two cuts, which is the potential's less what the bare slabs gain in DFT. Band edges are those of the unstrained bulk crystals in HSE06, plus any spin–orbit shift from r²SCAN in VASP, lined up by the atoms' potentials in each slab's middle, and followed to the interface along any field there.", "check_against_measurements": {"summary": "The valence offsets were compared with published measurements on 103 pairs, whatever face was measured, and the conduction offsets on 40, many of them derived from measured gaps. They were 0.91 and 0.93 eV off (root mean square). Half of the valence offsets were within 0.38 eV, but 19 missed by over 1 eV, and the worst by 3.9 eV. Sorted afterwards, those with a face that is said to be made neutral by a partly filled plane, or with a warning of a field, did no better than predicting no change, and those with a gap of over 6 eV were about 1.2 eV off. The work and the dipole are unchecked. About a fifth of the library was added after this comparison: most of its magnets, ordered alloys and semimetals, every crystal of over 24 atoms, and those with Pr, Nd or a noble gas.", "properties": {"valence offset": {"bar": "missed, with a mean error in a change of 0.92 eV, against a bar of 0.35 and 1.76 for predicting no change", "least_change_taken_as_resolved": "0.95 eV"}, "conduction offset": {"bar": "missed, with a mean error in a change of 0.70 eV, against a bar of 0.35 and 1.42 for predicting no change", "least_change_taken_as_resolved": "0.95 eV"}}}, "warnings": ["Spin–orbit coupling may close or invert Cu₂HgSiSe₄'s gap, which these edges don't allow for, so they may be out by a few tenths of an eV.", "Nothing tests how far the two crystals would react in time, or whether this interface could be grown. Other faces, endings or oxygen contents can give very different values."], "caution": "Some of these results are doubtful; see the notes after them.", "substrate": {"formula": "Cu2HgSiSe4", "space_group": "Pmn2_1", "lattice_lengths_A": [8.003, 6.772, 6.574], "face": "(010)", "cells_in_the_ending": 1, "outer_planes_before_relaxing": "Cu₂Se₂, SiSe at 1.0 Å, HgSe at 1.3 Å", "on_the_relaxed_bare_face": "each element's outermost atom lies at a depth of 0.0 Å for Se, 0.9 Å for Cu, 1.2 Å for Si and 1.3 Å for Hg", "hse06_gap_eV": 1.04, "r2scan_rvv10_gap_without_spin_orbit_coupling_eV": 0.31, "spin_orbit_coupling_included": true, "bare_ionisation_energy_eV": 5.53, "bare_electron_affinity_eV": 4.49}, "film": {"formula": "BaAgP", "space_group": "P6_3/mmc", "lattice_lengths_A": [4.484, 4.484, 8.865], "face": "(0001)", "cells_in_the_ending": 2, "outer_planes_before_relaxing": "Ba, Ag₂P₂ at 2.2 Å", "on_the_relaxed_bare_face": "each element's outermost atom lies at a depth of 0.0 Å for Ba, 1.6 Å for Ag and 1.7 Å for P", "note": "The lattice lengths are the unstrained crystal's, and the bare levels the strained film's.", "hse06_gap_eV": 0.73, "r2scan_rvv10_gap_without_spin_orbit_coupling_eV": 0.39, "spin_orbit_coupling_included": true, "bare_ionisation_energy_eV": 1.45, "bare_electron_affinity_eV": 0.72}, "fit": "6 cells of BaAgP(0001) on 2 of Cu₂HgSiSe₄(010), with [1-100] along [100], in 105.2 Å² and 218 atoms; the film is strained by +3.0% and −2.2% in the plane and −0.1% along its normal", "values": {"valence_offset_eV": 1.15, "conduction_offset_eV": 0.84, "work_of_separation_J_per_m2": 0.66, "shortest_distance_across_A": 3.21, "interface_dipole_eV": -2.94, "alignment": "a broken gap (type III), with the lower conduction edge in Cu₂HgSiSe₄ and the higher valence edge in BaAgP"}, "standard_errors": {"valence_offset_eV": 0.2, "conduction_offset_eV": 0.2, "interface_dipole_eV": 0.2}, "definitions": {"valence_offset_eV": "The film's valence edge less the substrate's.", "conduction_offset_eV": "The film's conduction edge less the substrate's.", "work_of_separation_J_per_m2": "The energy to part the interface into two relaxed slabs, with the film still strained.", "shortest_distance_across_A": "The shortest distance between an atom of the substrate and one of the film.", "interface_dipole_eV": "How far joining raises the film's levels against the substrate's, from where a common vacuum level puts them.", "standard_errors": "Rough allowances for tied endings, a field in a slab, charge in r²SCAN's bands or a semimetal's gap on the k-mesh. They aren't statistical, and leave out the method's own error."}, "search": ["the learned potential PET-MAD, with D3's dispersion, relaxed 32 placings, and has a work of separation of 0.76 J/m² for this one", "Cu₂HgSiSe₄ ends, before relaxing and in one cell of its face, in Cu₂Se₂, SiSe at 1.0 Å, HgSe at 1.3 Å", "BaAgP(0001) is made neutral by a partly filled outer plane, and ends, before relaxing and in 2 cells of its face, in Ba, Ag₂P₂ at 2.2 Å"], "other_endings": [], "bonding": "shortest distance across 3.21 Å (Ba–Se, the film's atom first); contacts within 1.17 times their covalent radii and 0.7 Å of both atoms' shortest: Ba–Se 6.7 per nm² at 3.21–3.46 Å, Ba–Si 1.0 per nm² at 3.61 Å, Ba–Cu 1.9 per nm² at 3.78–3.82 Å", "structure": {"cell_A": [[0.0, 8.003, 0.0], [-13.148, 0.0, 0.0], [0.0, 0.0, 64.0]], "symbols": "Se Se Cu Cu Se Si Hg Se Se Hg Si Se Cu Cu Se Se Se Se Cu Cu Se Si Hg Se Se Hg Si Se Cu Cu Se Se Se Se Cu Cu Se Si Hg Se Se Hg Si Se Cu Cu Se Se Se Se Cu Cu Se Si Hg Se Se Hg Si Se Cu Cu Se Se Se Se Cu Cu Se Si Hg Se Se Hg Si Se Cu Cu Se Se Se Se Cu Cu Se Si Hg Se Se Hg Si Se Cu Cu Se Se Se Se Cu Cu Se Si Hg Se Se Hg Si Se Cu Cu Se Se Se Se Cu Cu Se Si Hg Se Se Hg Si Se Cu Cu Se Se Ba Ag P Ag P Ba Ba Ag P Ag P Ba Ba Ag P Ag P Ba Ba Ag P Ag P Ba Ba Ag P Ag P Ba Ba Ag P Ag P Ba Ba Ag P Ag P Ba Ba Ag P Ag P Ba Ba Ag P Ag P Ba Ba Ag P Ag P Ba Ba Ag P Ag P Ba Ba Ag P Ag P Ba Ba Ag P Ag P Ba Ba Ag P Ag P Ba Ba Ag P Ag P Ba", "substrate_atoms": 128, "positions_from_the_learned_potential_A": [[-5.67, 2.2, 7.45], [-5.67, 5.8, 7.45], [-3.51, 2.07, 8.32], [-3.51, 5.92, 8.32], [-2.19, 4.0, 8.18], [-6.49, 4.0, 8.59], [-13.02, 0.01, 8.74], [-2.58, 8.0, 8.88], [-5.96, 4.0, 10.84], [-3.28, 4.0, 10.71], [-3.24, 8.0, 11.07], [-5.53, 8.0, 11.27], [-6.57, 2.01, 12.01], [-6.57, 5.99, 12.01], [-2.38, 1.81, 12.15], [-2.38, 6.19, 12.15], [-5.67, 2.19, 14.26], [-5.67, 5.82, 14.26], [-3.28, 1.99, 14.39], [-3.28, 6.01, 14.39], [-2.24, 4.0, 15.16], [-6.52, 4.0, 15.38], [-0.01, 0.0, 15.56], [-2.67, 0.0, 15.57], [-5.95, 4.0, 17.61], [-3.3, 4.0, 17.62], [-3.23, 0.0, 17.8], [-5.53, 0.0, 18.02], [-6.57, 2.01, 18.79], [-6.57, 5.99, 18.79], [-2.38, 1.81, 18.92], [-2.38, 6.19, 18.92], [-5.67, 2.19, 21.03], [-5.67, 5.82, 21.03], [-3.28, 1.99, 21.16], [-3.28, 6.01, 21.16], [-2.24, 4.0, 21.93], [-6.52, 4.0, 22.15], [-0.01, 0.0, 22.33], [-2.67, 0.0, 22.34], [-5.95, 4.0, 24.38], [-3.3, 4.0, 24.39], [-3.23, 0.0, 24.57], [-5.53, 0.0, 24.79], [-6.57, 2.01, 25.56], [-6.57, 5.99, 25.56], [-2.38, 1.81, 25.69], [-2.38, 6.19, 25.69], [-5.67, 2.19, 27.8], [-5.67, 5.82, 27.8], [-3.29, 2.01, 27.92], [-3.29, 5.99, 27.92], [-2.21, 4.0, 28.73], [-6.49, 4.0, 28.85], [-0.12, 8.0, 29.11], [-2.83, 0.0, 29.2], [-5.96, 3.99, 31.11], [-3.35, 4.01, 31.13], [-3.07, 0.0, 31.48], [-5.16, 7.99, 32.46], [-6.59, 1.64, 31.55], [-6.6, 6.34, 31.54], [-2.19, 1.87, 32.47], [-2.15, 6.13, 32.43], [-12.24, 2.2, 7.45], [-12.24, 5.8, 7.45], [-10.09, 2.07, 8.32], [-10.09, 5.92, 8.32], [-8.76, 4.0, 8.18], [-13.06, 4.0, 8.59], [-6.45, 0.01, 8.74], [-9.16, 8.0, 8.88], [-12.53, 4.0, 10.84], [-9.86, 4.0, 10.71], [-9.82, 8.0, 11.07], [-12.1, 8.0, 11.27], [-13.14, 2.01, 12.01], [-13.14, 5.99, 12.01], [-8.95, 1.81, 12.15], [-8.95, 6.19, 12.15], [-12.24, 2.19, 14.26], [-12.24, 5.82, 14.26], [-9.85, 1.99, 14.39], [-9.85, 6.01, 14.39], [-8.81, 4.0, 15.16], [-13.1, 4.0, 15.38], [-6.58, 0.0, 15.56], [-9.24, 0.0, 15.57], [-12.53, 4.0, 17.61], [-9.87, 4.0, 17.62], [-9.81, 0.0, 17.8], [-12.1, 0.0, 18.02], [-13.14, 2.01, 18.79], [-13.14, 5.99, 18.79], [-8.95, 1.81, 18.92], [-8.95, 6.19, 18.92], [-12.24, 2.19, 21.03], [-12.24, 5.82, 21.03], [-9.85, 1.99, 21.16], [-9.85, 6.01, 21.16], [-8.81, 4.0, 21.93], [-13.1, 4.0, 22.15], [-6.58, 0.0, 22.33], [-9.24, 0.0, 22.34], [-12.53, 4.0, 24.38], [-9.87, 4.0, 24.39], [-9.81, 0.0, 24.57], [-12.1, 0.0, 24.79], [-13.14, 2.01, 25.56], [-13.14, 5.99, 25.56], [-8.95, 1.81, 25.69], [-8.95, 6.19, 25.69], [-12.24, 2.19, 27.8], [-12.24, 5.82, 27.8], [-9.86, 1.99, 27.92], [-9.86, 6.02, 27.92], [-8.79, 4.01, 28.65], [-13.07, 4.0, 28.88], [-6.44, 8.0, 29.43], [-9.26, 0.01, 29.07], [-12.32, 4.01, 31.06], [-9.65, 3.97, 31.12], [-9.65, 0.01, 31.28], [-11.92, 0.03, 31.75], [-0.07, 1.92, 31.56], [-0.03, 6.12, 31.5], [-8.81, 1.78, 32.48], [-8.83, 6.21, 32.45], [-9.46, 3.95, 56.55], [-11.65, 5.4, 54.68], [-11.65, 2.56, 54.85], [-9.46, 1.02, 54.94], [-9.46, 6.52, 54.55], [-9.46, 3.87, 52.51], [-11.65, 7.95, 52.54], [-11.65, 2.56, 50.31], [-11.65, 5.22, 50.31], [-9.46, 6.56, 50.31], [-9.46, 1.22, 50.31], [-9.46, 3.9, 48.1], [-11.65, 7.9, 48.1], [-11.65, 5.24, 45.89], [-11.65, 2.57, 45.89], [-9.46, 1.24, 45.89], [-9.46, 6.58, 45.89], [-9.46, 3.9, 43.67], [-11.65, 7.9, 43.67], [-11.65, 2.56, 41.46], [-11.65, 5.22, 41.46], [-9.46, 6.56, 41.46], [-9.46, 1.22, 41.46], [-9.46, 3.95, 39.16], [-11.66, 7.88, 39.19], [-11.64, 5.07, 36.86], [-11.64, 2.53, 37.2], [-9.45, 1.35, 37.04], [-9.46, 6.61, 37.02], [-11.62, 7.88, 35.02], [-0.7, 3.95, 56.55], [-2.89, 5.4, 54.68], [-2.89, 2.56, 54.85], [-0.69, 1.02, 54.94], [-0.69, 6.52, 54.55], [-0.7, 3.87, 52.51], [-2.89, 7.95, 52.54], [-2.89, 2.56, 50.31], [-2.89, 5.22, 50.31], [-0.69, 6.56, 50.31], [-0.69, 1.22, 50.31], [-0.69, 3.9, 48.1], [-2.89, 7.9, 48.1], [-2.89, 5.24, 45.89], [-2.89, 2.57, 45.89], [-0.69, 1.24, 45.89], [-0.69, 6.58, 45.89], [-0.69, 3.9, 43.67], [-2.89, 7.9, 43.67], [-2.89, 2.56, 41.46], [-2.89, 5.22, 41.46], [-0.69, 6.56, 41.46], [-0.69, 1.22, 41.46], [-0.69, 3.96, 39.17], [-2.89, 7.88, 39.2], [-2.89, 5.08, 36.88], [-2.89, 2.54, 37.27], [-0.69, 1.39, 37.04], [-0.68, 6.6, 37.01], [-2.92, 7.93, 35.12], [-5.08, 3.95, 56.55], [-7.27, 5.4, 54.68], [-7.27, 2.56, 54.85], [-5.08, 1.02, 54.94], [-5.08, 6.52, 54.55], [-5.08, 3.87, 52.51], [-7.27, 7.95, 52.54], [-7.27, 2.56, 50.31], [-7.27, 5.22, 50.31], [-5.08, 6.56, 50.31], [-5.08, 1.22, 50.31], [-5.08, 3.9, 48.1], [-7.27, 7.9, 48.1], [-7.27, 5.24, 45.89], [-7.27, 2.57, 45.89], [-5.08, 1.24, 45.89], [-5.08, 6.58, 45.89], [-5.08, 3.9, 43.67], [-7.27, 7.9, 43.67], [-7.27, 2.56, 41.46], [-7.27, 5.22, 41.46], [-5.08, 6.56, 41.46], [-5.08, 1.22, 41.46], [-5.09, 3.96, 39.18], [-7.27, 7.88, 39.19], [-7.26, 5.09, 36.86], [-7.28, 2.54, 37.2], [-5.09, 1.39, 37.07], [-5.1, 6.6, 37.06], [-7.27, 7.92, 34.99]], "relaxed_positions_A": [[-5.67, 2.2, 7.45], [-5.67, 5.8, 7.45], [-3.51, 2.07, 8.32], [-3.51, 5.92, 8.32], [-2.19, 4.0, 8.18], [-6.49, 4.0, 8.59], [-13.02, 0.01, 8.74], [-2.58, 8.0, 8.88], [-5.96, 4.0, 10.84], [-3.28, 4.0, 10.71], [-3.24, 8.0, 11.07], [-5.53, 8.0, 11.27], [-6.57, 2.01, 12.01], [-6.57, 5.99, 12.01], [-2.38, 1.81, 12.15], [-2.38, 6.19, 12.15], [-5.67, 2.19, 14.26], [-5.67, 5.82, 14.26], [-3.28, 1.99, 14.39], [-3.28, 6.01, 14.39], [-2.24, 4.0, 15.16], [-6.52, 4.0, 15.38], [-0.01, 0.0, 15.56], [-2.67, 0.0, 15.57], [-5.95, 4.0, 17.61], [-3.3, 4.0, 17.62], [-3.23, 0.0, 17.8], [-5.53, 0.0, 18.02], [-6.57, 2.01, 18.79], [-6.57, 5.99, 18.79], [-2.38, 1.81, 18.92], [-2.38, 6.19, 18.92], [-5.67, 2.19, 21.03], [-5.67, 5.82, 21.03], [-3.28, 1.99, 21.16], [-3.28, 6.01, 21.16], [-2.24, 4.0, 21.93], [-6.52, 4.0, 22.15], [-0.01, 0.0, 22.33], [-2.67, 0.0, 22.34], [-5.95, 4.0, 24.38], [-3.3, 4.0, 24.39], [-3.23, 0.0, 24.57], [-5.53, 0.0, 24.79], [-6.57, 2.01, 25.56], [-6.57, 5.99, 25.56], [-2.38, 1.81, 25.69], [-2.38, 6.19, 25.69], [-5.67, 2.19, 27.8], [-5.67, 5.82, 27.8], [-3.29, 2.01, 27.93], [-3.29, 6.0, 27.93], [-2.22, 4.0, 28.74], [-6.46, 4.0, 28.85], [-0.15, 8.0, 29.07], [-2.85, 0.0, 29.23], [-5.97, 4.0, 31.14], [-3.36, 3.99, 31.15], [-3.07, -0.0, 31.55], [-5.1, 8.0, 32.63], [-6.57, 1.62, 31.63], [-6.57, 6.38, 31.63], [-2.15, 1.89, 32.48], [-2.15, 6.1, 32.46], [-12.24, 2.2, 7.45], [-12.24, 5.8, 7.45], [-10.09, 2.07, 8.32], [-10.09, 5.92, 8.32], [-8.76, 4.0, 8.18], [-13.06, 4.0, 8.59], [-6.45, 0.01, 8.74], [-9.16, 8.0, 8.88], [-12.53, 4.0, 10.84], [-9.86, 4.0, 10.71], [-9.82, 8.0, 11.07], [-12.1, 8.0, 11.27], [-13.14, 2.01, 12.01], [-13.14, 5.99, 12.01], [-8.95, 1.81, 12.15], [-8.95, 6.19, 12.15], [-12.24, 2.19, 14.26], [-12.24, 5.82, 14.26], [-9.85, 1.99, 14.39], [-9.85, 6.01, 14.39], [-8.81, 4.0, 15.16], [-13.1, 4.0, 15.38], [-6.58, 0.0, 15.56], [-9.24, 0.0, 15.57], [-12.53, 4.0, 17.61], [-9.87, 4.0, 17.62], [-9.81, 0.0, 17.8], [-12.1, 0.0, 18.02], [-13.14, 2.01, 18.79], [-13.14, 5.99, 18.79], [-8.95, 1.81, 18.92], [-8.95, 6.19, 18.92], [-12.24, 2.19, 21.03], [-12.24, 5.82, 21.03], [-9.85, 1.99, 21.16], [-9.85, 6.01, 21.16], [-8.81, 4.0, 21.93], [-13.1, 4.0, 22.15], [-6.58, 0.0, 22.33], [-9.24, 0.0, 22.34], [-12.53, 4.0, 24.38], [-9.87, 4.0, 24.39], [-9.81, 0.0, 24.57], [-12.1, 0.0, 24.79], [-13.14, 2.01, 25.56], [-13.14, 5.99, 25.56], [-8.95, 1.81, 25.69], [-8.95, 6.19, 25.69], [-12.24, 2.19, 27.8], [-12.24, 5.82, 27.8], [-9.85, 2.02, 27.92], [-9.85, 6.0, 27.92], [-8.78, 4.01, 28.66], [-13.08, 4.0, 28.9], [-6.38, 8.0, 29.54], [-9.3, 0.01, 29.04], [-12.26, 4.01, 31.06], [-9.54, 3.98, 31.16], [-9.67, 0.0, 31.24], [-11.94, 0.01, 31.71], [-0.03, 1.94, 31.59], [-0.02, 6.08, 31.56], [-8.83, 1.75, 32.49], [-8.84, 6.23, 32.47], [-9.44, 3.95, 56.64], [-11.63, 5.4, 54.76], [-11.63, 2.56, 54.93], [-9.44, 1.02, 55.03], [-9.44, 6.52, 54.64], [-9.44, 3.88, 52.6], [-11.64, 7.96, 52.62], [-11.63, 2.56, 50.4], [-11.63, 5.22, 50.4], [-9.44, 6.56, 50.4], [-9.44, 1.22, 50.4], [-9.44, 3.9, 48.18], [-11.63, 7.9, 48.18], [-11.63, 5.24, 45.97], [-11.63, 2.58, 45.97], [-9.44, 1.24, 45.97], [-9.44, 6.58, 45.97], [-9.44, 3.9, 43.76], [-11.63, 7.9, 43.76], [-11.63, 2.56, 41.54], [-11.63, 5.22, 41.54], [-9.44, 6.56, 41.54], [-9.44, 1.22, 41.54], [-9.44, 3.95, 39.24], [-11.63, 7.88, 39.3], [-11.63, 5.09, 36.88], [-11.62, 2.56, 37.21], [-9.44, 1.29, 37.1], [-9.44, 6.62, 37.06], [-11.58, 7.92, 35.0], [-0.68, 3.95, 56.64], [-2.87, 5.4, 54.76], [-2.87, 2.56, 54.93], [-0.68, 1.02, 55.03], [-0.68, 6.52, 54.64], [-0.68, 3.88, 52.6], [-2.87, 7.96, 52.62], [-2.87, 2.56, 50.4], [-2.87, 5.22, 50.4], [-0.68, 6.56, 50.4], [-0.68, 1.22, 50.4], [-0.68, 3.9, 48.18], [-2.87, 7.9, 48.18], [-2.87, 5.24, 45.97], [-2.87, 2.58, 45.97], [-0.68, 1.24, 45.97], [-0.68, 6.58, 45.97], [-0.68, 3.9, 43.76], [-2.87, 7.9, 43.76], [-2.87, 2.56, 41.54], [-2.87, 5.22, 41.54], [-0.68, 6.56, 41.54], [-0.68, 1.22, 41.54], [-0.67, 3.96, 39.25], [-2.87, 7.88, 39.32], [-2.87, 5.08, 36.92], [-2.86, 2.55, 37.32], [-0.65, 1.3, 37.11], [-0.64, 6.61, 37.05], [-2.89, 7.96, 35.15], [-5.06, 3.95, 56.64], [-7.25, 5.4, 54.76], [-7.25, 2.56, 54.93], [-5.06, 1.02, 55.03], [-5.06, 6.52, 54.64], [-5.06, 3.88, 52.6], [-7.25, 7.96, 52.62], [-7.25, 2.56, 50.4], [-7.25, 5.22, 50.4], [-5.06, 6.56, 50.4], [-5.06, 1.22, 50.4], [-5.06, 3.9, 48.18], [-7.25, 7.9, 48.18], [-7.25, 5.24, 45.97], [-7.25, 2.58, 45.97], [-5.06, 1.24, 45.97], [-5.06, 6.58, 45.97], [-5.06, 3.9, 43.76], [-7.25, 7.9, 43.76], [-7.25, 2.56, 41.54], [-7.25, 5.22, 41.54], [-5.06, 6.56, 41.54], [-5.06, 1.22, 41.54], [-5.07, 3.96, 39.26], [-7.26, 7.88, 39.31], [-7.25, 5.1, 36.89], [-7.26, 2.56, 37.24], [-5.08, 1.31, 37.14], [-5.08, 6.61, 37.1], [-7.26, 7.95, 34.99]], "largest_force_eV_per_A": 0.066}, "notes_on_the_results": {"warnings": ["Alone, the slab of BaAgP has states deep in its gap, as a face that isn't fully reconstructed does. Its bare levels, the dipole and the work may therefore be far from a real surface's, and so may the line-up where the crystals hardly bond.", "In r²SCAN's narrower gaps the two crystals' bands overlap, so charge that passes between them may make the offsets too small."]}, "run_times": ["structure search with the learned potential PET-MAD and D3 (218 atoms): 287 s on 16 vCPUs (AMD EPYC).", "r²SCAN+rVV10 potentials and edges of a bulk crystal in our DFT code, 2 runs (6 to 16 atoms): 8 to 11 s each on 16 vCPUs (AMD EPYC).", "HSE06 band edges of a bulk crystal in our DFT code, 2 runs (6 to 16 atoms): 8 to 12 s each on 16 vCPUs (AMD EPYC).", "r²SCAN+rVV10 relaxation of a slab in our DFT code, 2 runs (128 to 218 atoms): 170 to 2,438 s each on 16 vCPUs (AMD EPYC, Intel Xeon).", "r²SCAN+rVV10 single point of a slab in our DFT code (218 atoms): 563 s on 60 vCPUs (Intel Xeon).", "r²SCAN+rVV10 single point of a slab in our DFT code (128 atoms): 199 s on 16 vCPUs (Intel Xeon).", "r²SCAN+rVV10 relaxation of a slab in our DFT code (90 atoms): 503 s on 16 vCPUs (Intel Xeon).", "r²SCAN+rVV10 single point of a slab in our DFT code (90 atoms): 1,140 s on 16 vCPUs (Intel Xeon)."]}